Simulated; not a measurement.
{"property": "local vibrational modes of a defect", "host": "zinc-blende GaP", "formula": "GaP", "defect": "N on a site of P paired with an interstitial H", "symbol": "N_P–H_i", "charge": "-1", "space_group_of_the_host": "F-43m", "series": ["Local modes of an interstitial H paired with another defect, in zinc-blende GaP", "Local modes of N_P–H_i in zinc-blende GaP, by charge", "Local modes of N_P–H_i(-1) across hosts"], "method": "Every value is calculated by DFT, and not measured, in the plane-wave PAW program VASP 6.6.1, and is in the meta-GGA r²SCAN unless it's under another method's name. The cell has 64 sites, on the lattice of r²SCAN in our DFT code, with a shifted 2×2×2 k-mesh, a cutoff of 500 eV and the PAW files Ga_d_GW, H_GW, N_GW_new and P_GW. Its charge has a uniform background, and its forces no correction for that. Each run began with a rough one in PBEsol, from neutral atoms, whose mismatch in charge can set off a BRMIX warning there. The form and spin that it starts from were the lowest at this charge in HSE06, in a search of many sites, shapes and spins in our DFT code, on an earlier build, in which this charge is stable for some Fermi levels. That leaves out states whose carrier spreads into the host's bands. Such a search misses a lower form in about 4% of cases. r²SCAN relaxed that start, and moved each light atom (H#1 and N#2) by ±0.02 Å along three axes. The other force constants began as the perfect supercell's in r²SCAN, with guessed springs for new bonds. Those that a local mode needs were then calculated, by further moves along it, until at least 95% of it lay along calculated moves. That analysis is by our own code. To compare methods, r²SCAN, the screened hybrid HSE06 and the GGAs PBEsol and RPBE were each set to relax the defect in a cell of 64 sites with one k-point, and to move it there along the highest of those modes, up to three (only the highest of a degenerate set), allowing for a small change in their shape. All keep that one lattice. Each method's own would change its values. There is no dispersion term, spin–orbit coupling, temperature or zero-point expansion of the lattice.", "lab_check": "For modes of H, r²SCAN passed a check against 43 measured lines, mostly stretches, in Si, Ge, III–V and II–VI compounds and oxides. Taking the anharmonic fundamental where one is given, it was 3.3% off on average and 12% at worst, and its changes between defects in one host were 15% off, with the right sign in all 61 that were over 3%. Ten of those stretches have only a harmonic value, which was 5% too high on average. With the same anharmonic shifts, HSE06 was about 4% off (mostly too high), PBEsol 6% (mostly too low) and RPBE 3%. For modes of heavier atoms, r²SCAN passed a check against 45 measured lines in semiconductors, with none in an oxide. It found no mode for one. Its harmonic values of the rest were 2.0% off on average and 9% at worst, and its changes between defects in one host were 8% off, with the right sign in 269 of the 270 that were over 3%. HSE06 was about 2% off, and PBEsol and RPBE 3 to 4% too low. Over both H and heavier atoms, 45 isotope shifts were 4.6% off. Most of the measured lines were read in abstracts, reviews and tables, and no mode in a gap of the host's bands was among them.", "known_error": "No larger cell was tried in this host. In silicon, a cell of this size with this k-mesh mostly gave wavenumbers up to 3% lower than one of 216 sites, and another structure for H beside Pt or Ag. Harder PAW files at 950 eV changed 115 defects' modes by 0.5% on average and 7% at most. Moving every atom changed three defects' by at most 0.2%. A mode near a band's edge can count as local in one cell and not in another, and one can be missed if it's weakly localised, above all in a gap, or if it lies mostly on a displaced neighbour. Under 1,000 cm⁻¹ HSE06's values, which come from its forces, are now and then rough. ", "definitions": "A local mode here lies outside the perfect crystal's phonon bands (over 1% above their top, or in a gap and 2.5% clear of them), and has at least 30% of its kinetic energy on the light atoms and their neighbours. The defect's other atoms may have modes of their own, which are given apart, and only where they were calculated and lie over 2% above the bands. The point group is that of the atoms within about 3 Å of the defect, to 0.05 Å. Modes that it makes degenerate are given as one, at their mean, since the cell's shape and its k-points can split them, and can lower the point group too. Wavenumbers are harmonic unless they're called anharmonic, and are for each element's commonest isotope. Whether a mode shows in infrared absorption or Raman scattering isn't calculated. A light atom's force constants and own wavenumbers are with every other atom held, along its three principal axes, and aren't lines of a spectrum. Its quartiles are those of the wavenumbers among which its kinetic energy along that axis is shared once all atoms move. Inside the host's bands these are rough, since they rest mostly on the perfect crystal's force constants, and are no sharp lines. A small v is a vacancy.", "notes": ["A light atom's bond is 0.7% off that of the search, whose cell had 216 sites, so this cell may be too small for it."], "structure_in_r²SCAN": {"shape": "One H lies between the sites, with 2 Ga at 1.77 Å. One N lies on a 4-fold site of P, with 4 Ga at 2.00 to 2.11 Å and 1 H at 2.44 Å. Those two atoms are 2.44 Å apart.", "point_group": "C2v", "atoms_Å": {"H#1": "0.000 0.000 0.000", "N#2": "-2.444 -0.001 0.001", "Ga#3": "-0.953 1.051 -1.051", "Ga#4": "-0.955 -1.053 1.053", "Ga#5": "-3.542 1.179 1.180", "Ga#6": "-3.542 -1.179 -1.179"}, "largest_force_left_eV/Å": 0.006}, "electrons_in_r²SCAN": {"net_spin_μB": 0, "least_gap_within_one_spin_at_the_k_point_eV": 2.06, "energies_of_other_net_spins_above_it_unrelaxed_with_64_sites_and_one_k_point_eV": {"2 μB": 2.02}}, "top_of_the_host's_phonon_bands_in_r²SCAN": "398 cm⁻¹, from the force constants of a perfect cell of 216 sites. Those lack the long-range field of the longest longitudinal optical waves, which may lie higher, or in a gap. Without that field a gap among the optical bands can also close, and a mode in it then isn't listed.", "local_modes": [{"r²SCAN_wavenumber_cm⁻¹": 1329, "degeneracy": 1, "lies": "234% above the host's phonon bands", "motion": "H#1 moves to and fro between Ga#3 and Ga#4, lengthening one distance as it shortens the other: an asymmetric stretch.", "shares_of_its_kinetic_energy": {"H#1": 0.99}, "moves_for_a_longest_of_1": {"H#1": "0.02 -0.71 0.71"}, "changes_of_bonds_with_those_moves": {"H#1–Ga#3": 0.86, "H#1–Ga#4": -0.83}, "direction_of_H#1's_move": "1° from a ⟨110⟩ direction", "isotopes_in_r²SCAN": [{"change": "D in place of H at H#1", "wavenumber_cm⁻¹": 944, "shift_cm⁻¹": -385.1, "ratio_of_H's_to_D's": 1.408}], "by_method_with_64_sites_and_one_k_point_cm⁻¹": {"r²SCAN": 1337, "HSE06": 1308, "PBEsol": 1258, "RPBE": 1265}, "methods'_range_as_%_of_their_mean": 6.1}, {"r²SCAN_wavenumber_cm⁻¹": 1177, "degeneracy": 1, "lies": "196% above the host's phonon bands", "shares_of_its_kinetic_energy": {"H#1": 0.96, "N#2": 0.03}, "moves_for_a_longest_of_1": {"H#1": "1.00 0.02 -0.02"}, "changes_of_bonds_with_those_moves": {"H#1–Ga#3": 0.52, "H#1–Ga#4": 0.57, "H#1–N#2": 1.05}, "direction_of_H#1's_move": "1° from a ⟨100⟩ direction", "isotopes_in_r²SCAN": [{"change": "D in place of H at H#1", "wavenumber_cm⁻¹": 850, "shift_cm⁻¹": -327.4, "ratio_of_H's_to_D's": 1.385}, {"change": "¹⁵N in place of ¹⁴N at N#2", "wavenumber_cm⁻¹": 1176, "shift_cm⁻¹": -1.1}], "by_method_with_64_sites_and_one_k_point_cm⁻¹": {"r²SCAN": 1166, "HSE06": 1152, "PBEsol": 1062, "RPBE": 1078}, "methods'_range_as_%_of_their_mean": 9.4}, {"r²SCAN_wavenumber_cm⁻¹": 788, "degeneracy": 1, "lies": "98% above the host's phonon bands", "motion": "H#1 moves across its bonds to Ga#3 and Ga#4: a bend, or wag.", "shares_of_its_kinetic_energy": {"H#1": 0.96}, "moves_for_a_longest_of_1": {"H#1": "0.00 -0.71 -0.71"}, "direction_of_H#1's_move": "0° from a ⟨110⟩ direction", "isotopes_in_r²SCAN": [{"change": "D in place of H at H#1", "no_value": "It then mixes with other modes, or no longer counts as local."}], "by_method_with_64_sites_and_one_k_point_cm⁻¹": {"r²SCAN": 806, "HSE06": 798, "PBEsol": 747, "RPBE": 770}, "methods'_range_as_%_of_their_mean": 7.6}, {"r²SCAN_wavenumber_cm⁻¹": 539, "degeneracy": 1, "lies": "35% above the host's phonon bands", "shares_of_its_kinetic_energy": {"N#2": 0.91, "Ga#5": 0.03, "Ga#6": 0.03}, "moves_for_a_longest_of_1": {"H#1": "0.00 -0.30 -0.30", "N#2": "0.00 0.71 0.71", "Ga#5": "0.04 -0.05 -0.05", "Ga#6": "-0.04 -0.05 -0.05"}, "changes_of_bonds_with_those_moves": {"N#2–Ga#6": 0.92, "N#2–Ga#5": -0.91}, "direction_of_N#2's_move": "0° from a ⟨110⟩ direction", "isotopes_in_r²SCAN": [{"change": "¹⁵N in place of ¹⁴N at N#2", "wavenumber_cm⁻¹": 522, "shift_cm⁻¹": -16.5}]}, {"r²SCAN_wavenumber_cm⁻¹": 500, "degeneracy": 1, "lies": "26% above the host's phonon bands", "shares_of_its_kinetic_energy": {"N#2": 0.89, "H#1": 0.03}, "moves_for_a_longest_of_1": {"H#1": "-0.62 0.00 0.00", "N#2": "-1.00 0.00 0.00", "Ga#3": "0.06 0.00 0.00", "Ga#4": "0.06 0.00 0.00", "Ga#5": "0.05 -0.02 -0.02", "Ga#6": "0.05 0.02 0.02"}, "changes_of_bonds_with_those_moves": {"H#1–Ga#3": -0.37, "H#1–Ga#4": -0.37, "N#2–Ga#6": -0.6, "N#2–Ga#5": -0.61, "N#2–Ga#4": 0.75, "N#2–Ga#3": 0.74, "H#1–N#2": 0.38}, "direction_of_N#2's_move": "0° from a ⟨100⟩ direction", "isotopes_in_r²SCAN": [{"change": "D in place of H at H#1", "wavenumber_cm⁻¹": 493, "shift_cm⁻¹": -7.5, "ratio_of_H's_to_D's": 1.015}, {"change": "¹⁵N in place of ¹⁴N at N#2", "wavenumber_cm⁻¹": 485, "shift_cm⁻¹": -14.9}]}, {"r²SCAN_wavenumber_cm⁻¹": 425, "degeneracy": 1, "lies": "7% above the host's phonon bands", "shares_of_its_kinetic_energy": {"N#2": 0.74}, "moves_for_a_longest_of_1": {"H#1": "0.00 0.06 -0.06", "N#2": "0.00 -0.71 0.71", "Ga#3": "0.02 0.04 -0.04", "Ga#4": "-0.02 0.04 -0.04"}, "changes_of_bonds_with_those_moves": {"N#2–Ga#4": -0.75, "N#2–Ga#3": 0.75}, "direction_of_N#2's_move": "0° from a ⟨110⟩ direction", "isotopes_in_r²SCAN": [{"change": "¹⁵N in place of ¹⁴N at N#2", "wavenumber_cm⁻¹": 415, "shift_cm⁻¹": -10.2}]}], "light_atoms_in_r²SCAN": [{"atom": "H#1", "neighbours_Å": {"Ga#3": 1.766, "Ga#4": 1.77}, "angle_between_them_°": 115, "principal_axes": [{"axis": "0.02 -0.71 0.71", "force_constant_eV/Å²": 6.5, "own_wavenumber_cm⁻¹": 1324, "quartiles_cm⁻¹": [1330, 1330, 1330]}, {"axis": "-1.00 -0.02 0.02", "force_constant_eV/Å²": 4.98, "own_wavenumber_cm⁻¹": 1159, "quartiles_cm⁻¹": [1180, 1180, 1180]}, {"axis": "0.00 0.71 0.71", "force_constant_eV/Å²": 2.23, "own_wavenumber_cm⁻¹": 776, "quartiles_cm⁻¹": [790, 790, 790]}], "harmonic_zero_point_energy_saved_by_D_meV": 59}, {"atom": "N#2", "neighbours_Å": {"Ga#6": 1.997, "Ga#5": 1.997, "Ga#4": 2.105, "Ga#3": 2.106, "H#1": 2.444}, "principal_axes": [{"axis": "0.01 0.71 0.71", "force_constant_eV/Å²": 14.1, "own_wavenumber_cm⁻¹": 524, "quartiles_cm⁻¹": [540, 540, 540]}, {"axis": "-1.00 0.01 0.01", "force_constant_eV/Å²": 13.8, "own_wavenumber_cm⁻¹": 517, "quartiles_cm⁻¹": [500, 500, 500]}, {"axis": "0.00 0.71 -0.71", "force_constant_eV/Å²": 8.38, "own_wavenumber_cm⁻¹": 403, "quartiles_cm⁻¹": [390, 430, 430]}]}], "bonds_by_method_with_64_sites_and_one_k_point_Å": {"mean from H#1 to Ga#3 and Ga#4": {"r²SCAN": 1.77, "HSE06": 1.785, "PBEsol": 1.8, "RPBE": 1.803}, "mean from N#2 to Ga#6 and Ga#5": {"r²SCAN": 1.997, "HSE06": 1.992, "PBEsol": 1.999, "RPBE": 2.007}}, "host_crystal": {"primitive_cell_Å": ["2.7260 -2.7260 0.0000", "-2.7260 0.0000 -2.7260", "2.7260 2.7260 0.0000"], "supercell_matrices": {"64 sites": [[-2, -4, -2], [-2, 0, 2], [-2, 0, -2]]}}, "run_times": ["r²SCAN relaxation, force constants and local modes, in VASP, in the small cell, on a 2×2×2 k-mesh (65 atoms): 4,321 s on 32 vCPUs (Intel Xeon).", "r²SCAN relaxation and displacements, in VASP, in the small cell (65 atoms): 1,399 s on 16 vCPUs (AMD EPYC).", "HSE06 relaxation and displacements, in VASP, in the small cell (65 atoms): 2,099 s on 32 vCPUs (Intel Xeon).", "PBEsol relaxation and displacements, in VASP, in the small cell (65 atoms): 622 s on 16 vCPUs (Intel Xeon).", "RPBE relaxation and displacements, in VASP, in the small cell (65 atoms): 760 s on 16 vCPUs (AMD EPYC).", "r²SCAN single point at another spin, in VASP, in the small cell (65 atoms): 187 s on 16 vCPUs (AMD EPYC)."]}